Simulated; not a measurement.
{"property": "ideal tensile strength", "host": "W", "host_structure": "bcc", "load": "tension along [1 0 0]", "guest": "Re on 1 of 16 W sites", "cell": "W15Re", "series": ["The ideal strength of bcc W in tension along [1 0 0], with a guest on 1 of 16 W sites", "The ideal strength of bcc W in tension along [1 0 0], by its share of Re on W sites"], "definition": "The crystal is stretched along [1 0 0], which is z, with its atoms and the other five stresses relaxed. The x axis is along [0 1 0]. The guests form an ordered, neutral superlattice, whether or not so much would dissolve. Its planes of guests can set the peak, so a random solution's strength may be quite different. The ideal strength is the first peak of the true stress against the engineering strain, along a path that keeps the cell's periodicity and the symmetry that the load leaves. It is an upper bound for a crystal with no defects, and real ones usually fail far below it.", "method": "r²SCAN and RPBE each relaxed the crystal and followed its own path, in VASP 6.6.1 (a patched build), in a cell of 16 atoms with 432 k-points and Methfessel–Paxton smearing of 0.2 eV. All values are from plane waves to 600 eV and the PAW datasets W_sv_GW and Re_sv_GW. Stresses were corrected for the basis's Pulay stress. An optimiser of ours relaxed whatever the load's symmetry leaves free, until what was left should change the stress by about 1% or 0.02 GPa, though a point, even the peak, can be some 6% high where the crystal is about to give way. The highest point was then nudged, within that symmetry, and relaxed again more tightly. A fall of under 2% or 0.12 GPa isn't counted as a peak. The peak is the highest calculated point, so its strain can be off by half a step, and its stress can be about 2% low. The runs had no spin, and at the highest stress a start from parallel moments found no lower state. With no load, the cell was also relaxed from a shake, which found nothing over 0.015 eV lower. The pure host's path, on its own usual k-mesh, was tested near its highest stress, and further back if it was unstable there. The test took the phonons by finite displacements (Phonopy), at the 32 wavevectors of a supercell of 32 atoms with 216 k-points, and long waves in every direction from the elastic constants under that stress. It misses instabilities at other wavevectors, and any that has healed by that strain. Wavevectors are in the conventional cell's reciprocal vectors. There is no spin–orbit coupling, zero-point motion or temperature.", "known_errors": "Values of this sort haven't been checked against measurements. In a sample of cases, a finer k-mesh with less smearing moved most peaks by under 1%, but several metals' by up to 7%. Where a curve pauses, the mesh can also decide whether that pause counts as the first peak, and so change the value severalfold. Single points in a second code, our DFT code, on the same structures gave most peak stresses within 2%, and all over 1 GPa within 6%. A metal's first slope is less certain than its peak. In tests of a metal with a guest, the finer mesh moved changes from the pure host of under 20% by up to 2 percentage points, so a smaller change means little.", "doubts": ["Some of these results are doubtful; see the notes after them."], "peak_stress_GPa": {"r2SCAN": 31.0, "PBEsol": null, "RPBE": 26.3}, "strain_at_the_peak_percent": {"r2SCAN": 13.6, "PBEsol": null, "RPBE": 12.5}, "how_the_path_ends": {"r2SCAN and RPBE": "The stress passes through a smooth peak."}, "earlier_instability": "Whether a distortion that the path forbids sets in earlier wasn't tested. In r²SCAN, in the pure host, no tested phonon or long wave is clearly unstable at a strain of 12.5%, where the stress is 96% of its highest.", "pure_host_peak_stress_on_the_same_k_points_GPa": {"r2SCAN": 32.3, "PBEsol": 29.8, "RPBE": 27.4}, "change_from_the_pure_host_percent": {"PBEsol": null}, "agreement_on_the_change": "The methods agree on the sign. They span 0.1 percentage points, or 2% of their mean size.", "unstrained_crystal": {"space_group": "Pm-3m (221)", "conventional_cell_to_which_the_indices_refer_as_a_mean_over_the_supercell": {"r2SCAN": {"a_ang": 3.162}, "RPBE": {"a_ang": 3.191}}, "volume_that_the_guest_adds_good_to_about_1_r2SCAN_ang3": -1.2, "structure_r2SCAN": {"cell_ang": [[0.0, 6.323, 0.0], [6.323, 0.0, 0.0], [0.0, 0.0, -6.323]], "atoms_ang": ["W 1.579 4.744 -4.744", "W 4.744 1.579 -4.744", "W 0.000 0.000 -3.162", "W 1.579 1.579 -1.579", "W 3.162 0.000 0.000", "W 0.000 3.162 0.000", "W 1.579 1.579 -4.744", "W 3.162 3.162 -3.162", "W 4.744 1.579 -1.579", "W 1.579 4.744 -1.579", "W 3.162 3.162 0.000", "W 4.744 4.744 -4.744", "W 0.000 3.162 -3.162", "W 3.162 0.000 -3.162", "W 4.744 4.744 -1.579", "Re 0.000 0.000 0.000"]}}, "path_r2SCAN": {"columns": ["strain_percent", "stress_GPa", "energy_meV_per_atom", "volume_change_percent", "strain_along_x_percent", "strain_along_y_percent", "the_W–W_bond_that_stretches_most_ang"], "rows": ["0.0 | -0.02 | 0.0 | 0.0 | 0.0 | 0.0 | 3.165", "1.0 | 4.09 | 2.0 | 0.4 | -0.3 | -0.3 | 3.197", "2.5 | 9.81 | 12.2 | 1.1 | -0.7 | -0.7 | 3.245", "5.0 | 18.4 | 46.6 | 2.2 | -1.3 | -1.3 | 3.327", "7.5 | 25.1 | 98.9 | 3.2 | -2.0 | -2.0 | 3.405", "10.0 | 29.2 | 163.2 | 4.0 | -2.8 | -2.8 | 3.481", "12.5 | 30.9 | 233.1 | 4.5 | -3.6 | -3.6 | 3.556", "13.6 | 31.0 | 262.8 | 4.7 | -4.0 | -4.0 | 3.594", "15.0 | 30.7 | 303.3 | 4.8 | -4.5 | -4.5 | 3.651", "17.5 | 29.2 | 370.2 | 4.9 | -5.5 | -5.5 | 3.748"]}, "path_RPBE_strain_percent_and_stress_GPa": "0.0 0.02; 1.0 3.71; 2.5 8.73; 5.0 16.0; 7.5 21.8; 10.0 25.2; 12.5 26.3; 15.0 25.5", "at_the_highest_stress_r2SCAN": {"space_group": "P4/mmm (123)", "stresses_xx_yy_zz_yz_xz_xy_GPa_tension_positive": [-0.04, -0.04, 31.0, 0.0, 0.0, 0.0], "bonds_in_the_cell_with_their_lengths_unstrained_and_here_ang": ["14 W–W: 3.16 to 3.59", "2 W–Re: 3.16 to 3.59", "56 W–W: 2.74 to 2.80", "8 W–Re: 2.74 to 2.79", "20 W–W: 3.16 to 3.04", "4 W–Re: 3.16 to 3.04", "8 W–W: 3.16 to 3.03"], "structure": {"cell_ang": [[0.0, 6.071, 0.0], [6.071, 0.0, 0.0], [0.0, 0.0, -7.18]], "atoms_ang": ["W 1.516 4.555 -5.387", "W 4.555 1.516 -5.387", "W 0.000 0.000 -3.590", "W 1.516 1.516 -1.793", "W 3.036 0.000 0.000", "W 0.000 3.036 0.000", "W 1.516 1.516 -5.387", "W 3.036 3.036 -3.590", "W 4.555 1.516 -1.793", "W 1.516 4.555 -1.793", "W 3.036 3.036 0.000", "W 4.555 4.555 -5.387", "W 0.000 3.036 -3.590", "W 3.036 0.000 -3.590", "W 4.555 4.555 -1.793", "Re 0.000 0.000 0.000"]}}, "notes_on_the_results": {"doubts": ["PBEsol gave no result. The electrons didn't converge."]}, "run_times": ["r²SCAN relaxation of the crystal, in VASP, 2 runs (1 atoms): 32 to 237 s each on 16 vCPUs (AMD EPYC).", "r²SCAN relaxations of the crystal with its guest, in VASP (16 atoms): 1,106 s on 32 vCPUs (AMD EPYC).", "r²SCAN relaxations along the path, in VASP, 3 runs (16 atoms): 1,339 to 2,707 s each on 32 vCPUs (AMD EPYC, Intel Xeon).", "r²SCAN relaxations along the path, in VASP, 2 runs (1 atoms): 268 to 558 s each on 16 vCPUs (AMD EPYC, Intel Xeon).", "r²SCAN phonons and stiffness of the unstrained crystal, in VASP (32 atoms): 3,227 s on 32 vCPUs (AMD EPYC).", "r²SCAN phonons and stiffness of the strained crystal, in VASP (32 atoms): 3,021 s on 32 vCPUs (AMD EPYC).", "r²SCAN single point at the peak, and a trial of moments, in VASP (16 atoms): 1,789 s on 32 vCPUs (Intel Xeon).", "RPBE relaxation of the crystal, in VASP (16 atoms): 264 s on 32 vCPUs (Intel Xeon).", "RPBE relaxations along the path, in VASP, 2 runs (16 atoms): 613 to 1,394 s each on 32 vCPUs (AMD EPYC).", "RPBE relaxation of the crystal, in VASP (1 atoms): 74 s on 16 vCPUs (AMD EPYC).", "RPBE relaxations along the path, in VASP (1 atoms): 141 s on 16 vCPUs (Intel Xeon).", "PBEsol relaxation of the crystal, in VASP (1 atoms): 34 s on 16 vCPUs (Intel Xeon).", "PBEsol relaxations along the path, in VASP (1 atoms): 265 s on 16 vCPUs (AMD EPYC)."]}